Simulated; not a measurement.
{"title": "Electromigration barriers: the Zr interstitial in ZrSi", "crystal": {"formula": "ZrSi", "structure": "CrB type", "space group": "Cmcm (63)", "r²SCAN conventional cell's edges in Å, and its angles": [3.769, 9.945, 3.76, 90.0, 90.0, 90.0]}, "method": "Plane-wave PAW DFT in our DFT code, in a periodic cell of 96 sites, at the perfect crystal's lattice at 0 K, with no spin–orbit coupling or zero-point energy. The learned potential PET-MAD proposed the starting structures, and gives none of the values. Structures and vibrations are r²SCAN's, without spin, with 0.25 eV of Gaussian smearing and k-points about 0.25 Å⁻¹ apart. Energies are single points on an interpolated mesh that is three times as fine, extrapolated from 0.15 eV of smearing to none, each with a search for lower electronic and magnetic states at 0.42 Å⁻¹. PBEsol and RPBE take those structures, scaled to their own volumes of the crystal. The smooth cutoff's middle is 360 eV in r²SCAN and 360 eV in the others. Each energy is corrected to zero pressure, by r²SCAN's stress and bulk modulus. The vibrations of the saddle of hop 1 and the saddle of hop 6 were run separately, in 12 minutes on an H100, and aren't among its listed runs.", "lab_check": "This method missed its lab check. The main method differed from the measured values of 12 energies of vacancies' formation and migration by 12% on average; 5 elements' activation energies of self-diffusion by 3% on average; 5 elements' diffusion coefficients at high temperatures by a factor of 6.9 on average (all too low); 7 tracers' activation energies in compounds by 27% on average (5 too high); and 4 tracers' diffusion coefficients in compounds by a factor of 110 on average (all too low). Those are in Al, Co, Cu, Mo, MoSi2, Ni2Si, Ni3Al, NiAl, TiAl and W, and we found no firm value for Ru, Rh or Ir. Only the compounds' tracers were outside our limits. Compounds were taken as exactly stoichiometric, though a slight excess of one element can move their energies by more than these misses.", "our_tests": "In r²SCAN, in five or six crystals of high symmetry, cells of over twice the size moved 24 single defects' formation energies by 2% on average (0.13 eV at most), and 10 vacancies' barriers by 2% (0.08 eV). One of those cells' 9 searches for an interstitial missed its lowest form, by 0.2 eV. Denser k-points moved such energies by under 1% on average, and prefactors by up to threefold. A second search, on another potential, repeated 20 of 20 defects' barriers, and VASP's single points differed on 13 by under 1% on average (0.04 eV at most). A search can still miss a lower form or route. ", "about": "As this defect travels it carries 1 Zr atom with it. A migration barrier is the highest saddle of the lowest route found on which the defect advances without end, over the lowest form that has the same atoms, which needn't lie on that route. How much it carries depends on its number too, so the activation energy adds its formation energy, with atoms taken from or given to the bulk. That is an effective energy at 300 °C, with the chemical potentials that the bulk's single defects set at the exact composition. Rates are from classical harmonic transition-state theory, with the forms in equilibrium with each other, and are poor for barriers under about 0.15 eV. All methods use r²SCAN's vibrations of all the free atoms, in which any mode under 1.0 THz counts as that, but for a saddle's unstable one. Diffusion is that of a walk on the listed hops. A hop with no prefactor of its own takes that of r²SCAN's limiting one, and a form with no vibrations of its own takes the entropy of r²SCAN's lowest. The walk's count of parallel paths can be threefold off. The temperatures stand for a working chip, an accelerated test and the hottest step in making its wiring, at zero pressure. The current's force isn't calculated here. Lengths are in Å, volumes in Å³, charges in e and moments in μB. Bader charges are rough, and are left out where the program found their basins unstable. In r²SCAN the Zr interstitial rests at 0 K as Zr on Si's site and Si interstitial, which is 0.92 eV lower, and its barrier counts from there.", "search": {"about": "The potential tried the extra atom's hops, alone and in exchange with a neighbour. The defect could have at most two further misplaced atoms or empty sites, within about 5 Å. It sought no saddle over 7 eV. r²SCAN screened the likely hops by single points, and refined the lowest routes by climbing-image elastic bands.", "on the potential": {"forms": 9, "elastic bands": 955}, "in r²SCAN": {"single points": 21, "relaxations": 17, "elastic bands": 22}}, "effective formation energy of its lowest form, eV": {"r²SCAN": 8.18, "PBEsol": 8.0, "RPBE": 7.63, "spread": "0.55 eV, or 7% of their mean size"}, "binding energy of form 1 against its parts far apart (Zr on Si's site and Si interstitial), in eV, positive if bound": {"r²SCAN": 1.69, "PBEsol": 1.58, "RPBE": 1.6}, "supercell": [[-7.5379, 9.9448, 0.0], [7.5379, 9.9448, 0.0], [7.5379, 0.0, -11.2805]], "perfect crystal, in r²SCAN": {"Si": {"mean Bader charge": -1.33, "mean Bader volume": 20.18}, "Zr": {"mean Bader charge": 1.33, "mean Bader volume": 15.1}}, "forms, with energies over each method's lowest": [{"form": 1, "energy, eV": {"r²SCAN": 0.0, "PBEsol": 0.0, "RPBE": 0.0}, "in r²SCAN": {"parts": [{"part": "Zr on Si's site", "neighbours": {"Si": "1 at 2.51, 2 at 2.62", "Zr": "2 at 2.79, 1 at 2.81, 1 at 3.01, 2 at 3.08, 1 at 3.17"}, "Bader charge": 0.59, "Bader volume": 16.7}, {"part": "Si interstitial", "neighbours": {"Zr": "1 at 2.44, 2 at 2.47, 2 at 2.50", "Si": "1 at 2.45, 2 at 2.56"}, "Bader charge": -1.16, "Bader volume": 16.5}], "the parts' distances from each other, from an antisite's lattice site": [2.51], "structure": {"elements, in order": "Si48Zr49", "positions": [[-1.8948, 9.1795, -0.891], [5.5929, 10.6844, -10.2663], [5.646, 9.1552, -8.4235], [7.5448, 15.6911, -10.3527], [7.5342, 14.1329, -8.489], [7.533, 5.7296, -10.3117], [7.5342, 4.1881, -8.4317], [1.9635, 10.7001, -6.6505], [1.8686, 9.1967, -4.7156], [1.8104, 10.7559, -2.8202], [1.8686, 9.1967, -0.9247], [9.5014, 10.6999, -10.2702], [9.424, 9.1417, -8.455], [3.7893, 15.6808, -6.603], [3.8528, 14.1498, -4.7428], [3.8491, 15.7045, -2.8202], [3.8527, 14.1498, -0.8976], [3.7892, 5.736, -10.3178], [3.7783, 4.1855, -8.4533], [1.8447, 10.6979, -10.2975], [1.886, 9.1418, -8.4657], [3.7503, 5.7582, -6.5908], [3.6763, 4.2575, -4.7441], [3.6574, 5.8389, -2.8202], [3.6764, 4.2575, -0.8963], [3.7504, 15.703, -10.3301], [3.7784, 14.1303, -8.4676], [5.6596, 10.7131, -6.5572], [5.6541, 9.1689, -4.6876], [5.6622, 10.7264, -2.8201], [5.6541, 9.1689, -0.9527], [13.1975, 10.7131, -10.3635], [5.646, 19.1001, -8.4972], [7.533, 15.6744, -6.6091], [0.0057, 4.2036, -4.7113], [-0.0134, 5.7492, -2.8202], [0.0057, 4.2035, -0.929], [7.5448, 5.7464, -6.5681], [0.0333, 14.1508, -4.679], [0.0316, 15.7596, -2.8203], [0.0333, 14.1508, -0.9613], [9.3827, 10.6978, -6.6232], [9.4313, 9.1707, -4.7138], [1.9734, 0.767, -2.8201], [-5.6446, 9.1706, -0.9265], [-1.945, 10.6845, -6.6543], [-1.8948, 9.1797, -4.7493], [-0.0123, 12.3905, -2.8199], [-2.1027, 13.7576, -2.8202], [-1.8635, 6.411, -0.9102], [5.6417, 13.4742, -10.3512], [5.6573, 6.4076, -8.4362], [7.5346, 18.4314, -10.35], [7.5269, 11.3725, -8.4426], [7.5379, 8.4885, -10.3023], [-0.0111, 11.3725, -8.478], [1.9146, 13.4772, -6.5933], [1.8405, 6.4494, -4.7254], [2.1322, 13.5493, -2.8203], [1.8405, 6.4494, -0.9149], [9.4524, 13.4772, -10.3275], [9.4212, 6.4, -8.4491], [3.7572, 18.4223, -6.6146], [3.7782, 11.389, -4.6962], [-3.7603, 8.4632, -2.8202], [3.7782, 11.389, -0.944], [3.7571, 8.4775, -10.3061], [11.3168, 11.3868, -8.4749], [9.4001, 3.5143, -10.3068], [1.8833, 6.4001, -8.4717], [3.7668, 8.4952, -6.572], [3.655, 1.4676, -4.8789], [3.7444, 8.5395, -2.8202], [-3.8829, 11.4122, -0.7613], [11.3048, 8.4952, -10.3488], [3.7789, 11.3868, -8.4458], [5.6751, 13.4563, -6.6053], [5.6481, 6.412, -4.6844], [5.6937, 13.4654, -2.8202], [-1.8897, 16.3566, -0.956], [5.675, 3.5115, -10.3155], [5.6574, 16.3524, -8.4846], [0.0, 8.4886, -6.6184], [7.5539, 11.3843, -4.6888], [-0.0273, 8.5055, -2.8202], [0.016, 1.4394, -0.9515], [7.5346, 8.4866, -6.5708], [0.0382, 11.3287, -5.0445], [7.5587, 8.5245, -2.8202], [0.0381, 11.3286, -0.5955], [1.8622, 3.5143, -6.614], [1.9151, 16.3429, -4.6996], [1.8683, 3.5481, -2.8202], [1.915, 16.3428, -0.9408], [5.6415, 3.5295, -6.5696], [5.6745, 16.3559, -4.73], [-2.06, 10.9445, -2.8201]]}}}, {"form": 2, "energy, eV": {"r²SCAN": 0.92, "PBEsol": 0.86, "RPBE": 1.03}, "in r²SCAN": {"parts": [{"part": "Zr interstitial", "neighbours": {"Zr": "1 at 2.17, 1 at 2.65", "Si": "1 at 2.36, 1 at 2.76, 1 at 2.84, 1 at 2.88, 1 at 2.93"}}], "dumbbell": "Zr and Zr share Zr's site, 2.17 Å apart along about ⟨101⟩.", "other atoms far off any site, with that distance": [["Zr", 1.12]]}}, {"form": 3, "energy, eV": {"r²SCAN": 1.01, "PBEsol": 0.93, "RPBE": 1.09}, "in r²SCAN": {"parts": [{"part": "Zr interstitial", "neighbours": {"Zr": "1 at 2.25, 1 at 2.52, 1 at 2.76, 1 at 2.96", "Si": "1 at 2.41, 1 at 2.63, 1 at 2.68"}}], "other atoms far off any site, with that distance": [["Zr", 0.75]]}}], "hops, with energies likewise": [{"hop": 1, "from form": 3, "to form": 2, "moves": ["Zr goes 0.63 Å", "Zr goes 0.63 Å along about ⟨-211⟩, from Zr's site to off the sites"], "saddle, eV": {"r²SCAN": 1.01, "PBEsol": 0.94, "RPBE": 1.1}, "r²SCAN Vineyard prefactor from form 1, THz": 4.2}, {"hop": 2, "from form": 3, "to form": 3, "moves": ["Zr goes 0.96 Å along about ⟨100⟩", "Zr goes 0.68 Å along about ⟨100⟩"], "saddle, eV": {"r²SCAN": 1.15, "PBEsol": 1.04, "RPBE": 1.22}, "note": "To within 0.15 Å, its saddle is also that of hop 3, and they share its rate in the diffusion."}, {"hop": 3, "from form": 3, "to form": 2, "moves": ["Zr goes 1.34 Å", "Zr goes 1.17 Å, from Zr's site to off the sites"], "saddle, eV": {"r²SCAN": 1.15, "PBEsol": 1.04, "RPBE": 1.22}, "note": "To within 0.15 Å, its saddle is also that of hop 2, and they share its rate in the diffusion."}, {"hop": 4, "from form": 3, "to form": 3, "moves": ["Zr goes 1.17 Å along about ⟨001⟩"], "saddle, eV": {"r²SCAN": 1.29, "PBEsol": 1.14, "RPBE": 1.35}, "r²SCAN Vineyard prefactor from form 1, THz": 17.0, "note": "To within 0.15 Å, its saddle is also that of hops 5 and 6, and they share its rate in the diffusion."}, {"hop": 5, "from form": 3, "to form": 2, "moves": ["Zr goes 1.7 Å", "Zr goes 1.01 Å, from Zr's site to off the sites"], "saddle, eV": {"r²SCAN": 1.29, "PBEsol": 1.14, "RPBE": 1.35}, "r²SCAN Vineyard prefactor from form 1, THz": 17.0, "note": "To within 0.15 Å, its saddle is also that of hops 4 and 6, and they share its rate in the diffusion."}, {"hop": 6, "from form": 3, "to form": 3, "moves": ["Zr goes 1.52 Å along about ⟨101⟩"], "saddle, eV": {"r²SCAN": 1.29, "PBEsol": 1.14, "RPBE": 1.35}, "r²SCAN Vineyard prefactor from form 1, THz": 17.0, "note": "To within 0.15 Å, its saddle is also that of hops 4 and 5, and they share its rate in the diffusion."}, {"hop": 7, "from form": 3, "to form": 2, "moves": ["Zr goes 1.4 Å"], "saddle, eV": {"r²SCAN": 1.43, "PBEsol": 1.35, "RPBE": 1.51}, "r²SCAN Vineyard prefactor from form 1, THz": 10.0, "note": "To within 0.15 Å, its saddle is also that of hop 8, and they share its rate in the diffusion."}, {"hop": 8, "from form": 2, "to form": 3, "moves": ["Zr goes 1.97 Å", "Zr goes 1.19 Å, from off the sites to Zr's site"], "saddle, eV": {"r²SCAN": 1.43, "PBEsol": 1.35, "RPBE": 1.51}, "r²SCAN Vineyard prefactor from form 1, THz": 10.0, "note": "To within 0.15 Å, its saddle is also that of hop 7, and they share its rate in the diffusion."}, {"hop": 9, "from form": 3, "to form": 3, "moves": ["Zr goes 2.57 Å along about ⟨02-1⟩, from Zr's site to Zr's site", "Zr goes 1.45 Å, from off the sites to Zr's site", "Zr goes 1.45 Å, from Zr's site to off the sites"], "saddle, eV": {"r²SCAN": 1.57, "PBEsol": 1.52, "RPBE": 1.57}, "r²SCAN Vineyard prefactor from form 1, THz": 6.1}], "directions": {"along a": {"the hops in one period of r²SCAN's route, each in some orientation and sense": [7, 7, 6], "limiting hop": {"r²SCAN": 7, "PBEsol": 7, "RPBE": 7}, "migration barrier, eV": {"r²SCAN": 1.43, "PBEsol": 1.35, "RPBE": 1.51, "spread": "0.17 eV, or 12% of their mean size"}, "form 1 isn't on this route, whose barrier from its own lowest form is, in eV": {"r²SCAN": 0.52, "PBEsol": 0.49, "RPBE": 0.48}, "activation energy, with its formation, eV": {"r²SCAN": 9.62, "PBEsol": 9.34, "RPBE": 9.14, "spread": "0.47 eV, or 5% of their mean size"}, "r²SCAN migration volume": -1.7, "rates": {"r²SCAN unstable mode, i THz": 2.3, "r²SCAN Vineyard prefactor from form 1, in the fixed cell, THz": 10.0, "prefactor with thermal expansion, as used, THz": 6.4, "log10 of the passages over one such saddle each way, per second, over the number of defects in the lowest form": {"100 °C": {"r²SCAN": -6.6, "PBEsol": -5.4, "RPBE": -7.6, "spread": 2.2}, "300 °C": {"r²SCAN": 0.2, "PBEsol": 1.0, "RPBE": -0.5, "spread": 1.5}, "400 °C": {"r²SCAN": 2.1, "PBEsol": 2.7, "RPBE": 1.5, "spread": 1.2}}}, "log10 of the defect's own diffusion coefficient at 300 °C, in cm²/s": {"r²SCAN": -14.9, "PBEsol": -14.2, "RPBE": -15.6}, "limiting saddle, in r²SCAN": {"moving atoms": [{"element": "Zr", "off the straight line": 0.37, "neighbours": {"Zr": "1 at 2.27, 1 at 2.47, 1 at 2.77, 1 at 2.94", "Si": "1 at 2.42, 1 at 2.62, 1 at 2.76, 1 at 2.94"}, "Bader charge": 0.37, "Bader volume": 15.5}], "structure": {"elements, in order": "Si48Zr49", "positions": [[-1.848, 10.6877, -2.8303], [-1.8635, 9.15, -0.9353], [5.669, 10.7253, -10.3542], [5.6507, 9.2048, -8.4672], [7.5562, 15.6925, -10.3453], [7.545, 14.1441, -8.4523], [7.5246, 5.6471, -10.324], [7.2723, 4.4037, -8.2122], [1.927, 10.706, -6.535], [1.8888, 9.1642, -4.6826], [1.8936, 10.713, -2.8114], [1.8845, 9.1666, -0.9355], [9.4225, 10.7057, -10.3349], [9.4174, 9.1421, -8.4603], [3.7667, 15.659, -6.5967], [3.7626, 14.1251, -4.7162], [3.7767, 15.6752, -2.823], [3.732, 14.1519, -0.9606], [3.7334, 5.7574, -10.328], [3.7021, 4.2032, -8.4081], [1.9727, 10.621, -10.3861], [1.8784, 9.1501, -8.4326], [3.7496, 5.7467, -6.556], [3.7565, 4.2124, -4.6794], [3.8009, 5.8189, -2.8738], [4.0629, 4.2854, -1.157], [3.8729, 15.7542, -10.3849], [3.7969, 14.1499, -8.484], [5.642, 10.7369, -6.5894], [5.6524, 9.1871, -4.7043], [5.6357, 10.7318, -2.8392], [5.6643, 9.2222, -0.9236], [13.2517, 10.7823, -10.3066], [5.6006, 19.0827, -8.4475], [7.5331, 15.6702, -6.5671], [-0.0067, 4.1881, -4.6852], [-0.0006, 5.7249, -2.8077], [0.0324, 4.1447, -0.9127], [7.5444, 5.8573, -6.506], [0.0242, 14.1543, -4.7327], [0.0292, 15.6855, -2.8469], [0.0359, 14.1564, -0.9644], [9.4171, 10.7045, -6.5792], [9.4235, 9.1652, -4.6955], [1.9157, 0.7667, -2.8428], [-5.6372, 9.1563, -0.9682], [-2.0282, 10.6601, -6.4545], [-1.8997, 9.1187, -4.6646], [-1.7839, 13.4438, -2.91], [-1.8754, 6.3919, -0.9184], [5.713, 13.4864, -10.3696], [5.5954, 6.475, -8.4316], [7.5518, 18.4564, -10.3278], [7.5415, 11.3883, -8.4633], [7.5377, 8.4661, -10.337], [-0.1768, 11.1589, -8.0819], [1.852, 13.4694, -6.6064], [1.8714, 6.4182, -4.6918], [1.8915, 13.4629, -2.8429], [1.9202, 6.4171, -0.9631], [9.4152, 13.4679, -10.3382], [9.4114, 6.3496, -8.4938], [3.7397, 18.4027, -6.565], [3.7692, 11.3922, -4.6937], [-3.7604, 8.4771, -2.8145], [3.769, 11.3864, -0.9277], [3.7655, 8.501, -10.3436], [11.2847, 11.3711, -8.4368], [9.9851, 3.5992, -10.7734], [1.8661, 6.4138, -8.4382], [3.7675, 8.5045, -6.5746], [3.7402, 1.4447, -4.6648], [3.7813, 8.5294, -2.8196], [-3.6686, 11.3813, -1.0309], [11.3139, 8.5156, -10.3537], [3.7484, 11.4052, -8.484], [5.6547, 13.4658, -6.5833], [5.6595, 6.4405, -4.7018], [5.6482, 13.474, -2.8192], [-1.8051, 16.4227, -0.9789], [5.4636, 3.5643, -10.3133], [5.6753, 16.3563, -8.4512], [-0.0208, 8.4688, -6.5472], [7.5399, 11.3858, -4.7105], [0.0129, 8.4799, -2.812], [0.0224, 1.3968, -1.0796], [7.5303, 8.5352, -6.5791], [-0.0016, 11.3734, -4.6835], [7.5398, 8.5108, -2.8226], [0.0191, 11.385, -0.9475], [1.865, 3.5137, -6.5511], [1.9102, 16.3597, -4.7007], [1.924, 3.5357, -2.8432], [1.8915, 16.3681, -0.9511], [5.5589, 3.496, -6.4858], [5.6479, 16.3317, -4.6924], [0.5472, 2.7996, 1.446]]}}}, "along b": {"the hops in one period of r²SCAN's route, each in some orientation and sense": [9, 5, 7], "limiting hop": {"r²SCAN": 9, "PBEsol": 9, "RPBE": 9}, "migration barrier, eV": {"r²SCAN": 1.57, "PBEsol": 1.52, "RPBE": 1.57, "spread": "0.05 eV, or 3% of their mean size"}, "form 1 isn't on this route, whose barrier from its own lowest form is, in eV": {"r²SCAN": 0.65, "PBEsol": 0.67, "RPBE": 0.54}, "activation energy, with its formation, eV": {"r²SCAN": 9.75, "PBEsol": 9.52, "RPBE": 9.2, "spread": "0.55 eV, or 6% of their mean size"}, "r²SCAN migration volume": 1.9, "rates": {"r²SCAN unstable mode, i THz": 1.2, "r²SCAN Vineyard prefactor from form 1, in the fixed cell, THz": 6.1, "prefactor with thermal expansion, as used, THz": 10.0, "log10 of the passages over one such saddle each way, per second, over the number of defects in the lowest form": {"100 °C": {"r²SCAN": -8.2, "PBEsol": -7.6, "RPBE": -8.2, "spread": 0.6}, "300 °C": {"r²SCAN": -0.8, "PBEsol": -0.4, "RPBE": -0.8, "spread": 0.4}, "400 °C": {"r²SCAN": 1.2, "PBEsol": 1.6, "RPBE": 1.3, "spread": 0.4}}}, "log10 of the defect's own diffusion coefficient at 300 °C, in cm²/s": {"r²SCAN": -15.4, "PBEsol": -15.0, "RPBE": -15.5}, "limiting saddle, in r²SCAN": {"moving atoms": [{"element": "Zr", "off the straight line": 0.26, "neighbours": {"Si": "2 at 2.40, 2 at 2.75", "Zr": "2 at 2.44"}, "Bader charge": 0.64, "Bader volume": 14.8}, {"element": "Zr", "off the straight line": 0.24, "neighbours": {"Zr": "1 at 2.44, 1 at 2.85, 1 at 3.16", "Si": "2 at 2.58, 1 at 2.77, 1 at 2.95, 1 at 3.08"}, "Bader charge": 0.84, "Bader volume": 15.9}, {"element": "Zr", "off the straight line": 0.24, "neighbours": {"Zr": "1 at 2.44, 1 at 2.85, 1 at 3.16", "Si": "2 at 2.58, 1 at 2.77, 1 at 2.95, 1 at 3.08"}, "Bader charge": 0.84, "Bader volume": 15.9}], "structure": {"elements, in order": "Si48Zr49", "positions": [[-1.8737, 10.6925, -2.8217], [-1.888, 9.1791, -0.9383], [5.6672, 10.7222, -10.3455], [5.6646, 9.1819, -8.4633], [7.5649, 15.6913, -10.332], [7.5686, 14.0928, -8.4732], [7.5494, 5.8078, -10.3773], [7.5591, 4.3806, -8.4826], [1.8696, 10.7263, -6.5916], [2.0184, 9.2018, -4.6018], [1.9092, 10.7586, -2.807], [1.8173, 9.2086, -1.0057], [9.4259, 10.7159, -10.3617], [9.4261, 9.1837, -8.4721], [3.7909, 15.7134, -6.5822], [3.7754, 14.1523, -4.7069], [3.7785, 15.6888, -2.8189], [3.7785, 14.1456, -0.9412], [3.7754, 5.7373, -10.3337], [3.7909, 4.1762, -8.4584], [2.0185, 10.6878, -10.4388], [1.8699, 9.1634, -8.449], [3.7901, 5.7398, -6.5765], [3.8044, 4.213, -4.6938], [3.8156, 5.7419, -2.8043], [3.8156, 4.2031, -0.956], [3.8044, 15.6766, -10.3469], [3.7901, 14.1498, -8.4641], [5.6646, 10.7077, -6.5773], [5.6673, 9.1675, -4.6951], [5.6499, 10.7106, -2.8218], [5.6642, 9.1971, -0.9384], [13.2607, 10.7214, -10.295], [5.223, 18.8391, -8.8261], [7.5592, 15.509, -6.558], [0.0115, 4.137, -4.6633], [0.0016, 5.7399, -2.8125], [0.0016, 4.2051, -0.9478], [7.5686, 5.7967, -6.5673], [0.027, 14.143, -4.7086], [0.0154, 15.6834, -2.824], [0.0154, 14.151, -0.9362], [9.4262, 10.7059, -6.5685], [9.4259, 9.1737, -4.6789], [1.8174, 0.7363, -2.7545], [-5.6287, 9.1311, -0.9532], [-2.3146, 10.9949, -6.2145], [-1.8153, 9.1681, -4.7454], [-1.8507, 13.4691, -2.8217], [-1.8886, 6.429, -0.9482], [5.6742, 13.4695, -10.3432], [5.6572, 6.4422, -8.4624], [7.5648, 18.4525, -10.3693], [7.5515, 11.377, -8.4596], [7.5394, 8.527, -10.3547], [-0.5985, 9.9449, -7.5208], [1.9088, 13.5103, -6.5987], [1.9391, 6.3625, -4.6439], [1.8967, 13.4852, -2.8177], [1.8945, 6.4239, -0.9703], [9.4388, 13.4683, -10.3469], [9.4436, 6.4466, -8.4789], [3.7933, 18.4776, -6.5645], [3.7781, 11.399, -4.7153], [-3.7522, 8.5007, -2.8186], [3.7858, 11.3889, -0.9416], [3.7781, 8.4906, -10.3253], [11.3313, 11.3566, -8.4761], [9.4772, 3.5825, -10.3968], [1.9087, 6.3793, -8.4418], [3.7971, 8.5026, -6.576], [3.5946, 1.5196, -4.4974], [3.811, 8.4886, -2.7858], [-3.7269, 11.4011, -0.9744], [11.1323, 8.4251, -10.5433], [3.797, 11.387, -8.4645], [5.6573, 13.4474, -6.5782], [5.6742, 6.4201, -4.6974], [5.6493, 13.4606, -2.8119], [-1.8507, 16.3653, -0.9385], [5.6584, 3.5594, -10.3609], [5.7152, 16.311, -8.4214], [0.2977, 8.1099, -6.1862], [7.5394, 11.3626, -4.6859], [-0.0047, 8.5003, -2.8161], [-0.0047, 1.4445, -0.944], [7.5515, 8.5126, -6.581], [0.0267, 11.3818, -4.6715], [7.537, 8.4875, -2.811], [-0.0009, 11.4022, -0.9491], [1.9057, 3.4981, -6.5618], [1.9009, 16.3661, -4.6937], [1.8946, 3.521, -2.7899], [1.8966, 16.3493, -0.9424], [5.7153, 3.5784, -6.6192], [5.6584, 16.3302, -4.6798], [0.2979, 1.8348, 2.426]]}}}, "along c": {"the hops in one period of r²SCAN's route, each in some orientation and sense": [4, 3, 1], "limiting hop": {"r²SCAN": 4, "PBEsol": 5, "RPBE": 5}, "migration barrier, eV": {"r²SCAN": 1.29, "PBEsol": 1.14, "RPBE": 1.35, "spread": "0.21 eV, or 16% of their mean size"}, "form 1 isn't on this route, whose barrier from its own lowest form is, in eV": {"r²SCAN": 0.37, "PBEsol": 0.28, "RPBE": 0.32}, "activation energy, with its formation, eV": {"r²SCAN": 9.47, "PBEsol": 9.14, "RPBE": 8.98, "spread": "0.49 eV, or 5% of their mean size"}, "r²SCAN migration volume": -3.1, "rates": {"r²SCAN unstable mode, i THz": 3.1, "r²SCAN Vineyard prefactor from form 1, in the fixed cell, THz": 17.0, "prefactor with thermal expansion, as used, THz": 7.3, "prefactor in a method with another limiting hop or lowest form, from r²SCAN's vibrations of those, with thermal expansion, as used, THz": {"PBEsol": 7.3, "RPBE": 7.3}, "log10 of the passages over one such saddle each way, per second, over the number of defects in the lowest form": {"100 °C": {"r²SCAN": -4.5, "PBEsol": -2.6, "RPBE": -5.4, "spread": 2.8}, "300 °C": {"r²SCAN": 1.5, "PBEsol": 2.8, "RPBE": 1.0, "spread": 1.8}, "400 °C": {"r²SCAN": 3.2, "PBEsol": 4.3, "RPBE": 2.8, "spread": 1.5}}}, "log10 of the defect's own diffusion coefficient at 300 °C, in cm²/s": {"r²SCAN": -13.3, "PBEsol": -12.0, "RPBE": -13.9}, "limiting saddle, in r²SCAN": {"moving atoms": [{"element": "Zr", "off the straight line": 0.18, "neighbours": {"Si": "1 at 2.44, 1 at 2.65, 2 at 2.75", "Zr": "1 at 2.47, 2 at 2.49, 1 at 2.81"}, "Bader charge": 0.28, "Bader volume": 15.9}], "structure": {"elements, in order": "Si48Zr49", "positions": [[-1.8936, 10.7119, -2.8045], [-1.8919, 9.17, -0.9361], [5.6534, 10.7244, -10.3405], [5.6461, 9.17, -8.4643], [7.5481, 15.7176, -10.3404], [7.5426, 14.156, -8.4528], [7.5421, 5.7682, -10.3404], [7.5297, 4.1776, -8.4766], [1.922, 10.7003, -6.5317], [1.8781, 9.1561, -4.6865], [1.8766, 10.7073, -2.815], [1.8817, 9.1698, -0.9351], [9.4189, 10.7254, -10.3405], [9.4196, 9.1698, -8.4653], [3.7928, 15.6995, -6.5536], [3.7633, 14.1355, -4.7036], [3.7623, 15.6789, -2.8295], [3.7214, 14.1391, -0.9756], [3.7282, 5.7227, -10.3405], [3.7215, 4.1943, -8.4249], [2.1323, 10.4397, -10.3404], [1.8939, 9.1326, -8.3937], [3.7623, 5.7341, -6.5709], [3.7633, 4.1907, -4.6968], [3.7928, 5.7547, -2.8468], [3.8828, 4.2578, -1.0091], [3.8828, 15.7887, -10.3404], [3.8828, 14.2026, -8.3913], [5.6443, 10.712, -6.5959], [5.6392, 9.1439, -4.7388], [5.5246, 10.6835, -2.9329], [5.6245, 9.1856, -0.9779], [13.213, 10.7342, -10.3404], [5.6245, 19.1304, -8.4225], [7.5438, 15.6772, -6.5562], [0.0084, 4.1815, -4.68], [0.0043, 5.7328, -2.8053], [-0.0082, 4.1777, -0.9239], [7.5422, 5.7328, -6.595], [0.0084, 14.1263, -4.7204], [0.0059, 15.6772, -2.8442], [0.0046, 14.156, -0.9476], [9.4145, 10.7073, -6.5853], [9.4161, 9.1561, -4.7139], [1.9219, 0.7555, -2.8685], [-5.644, 9.1326, -1.0067], [-2.0133, 10.6835, -6.4674], [-1.8987, 9.1438, -4.6615], [-1.8563, 13.4625, -2.8466], [-1.8841, 6.3895, -0.9348], [5.6779, 13.4965, -10.3404], [5.6538, 6.3894, -8.4656], [7.5551, 18.5164, -10.3404], [7.5364, 11.3936, -8.461], [7.5354, 8.5151, -10.3404], [-0.1453, 11.3004, -8.0617], [1.9094, 13.4729, -6.5844], [1.8847, 6.4071, -4.6877], [1.8719, 13.4619, -2.837], [1.9067, 6.4095, -0.9418], [9.4011, 13.4746, -10.3404], [9.4446, 6.4095, -8.4586], [3.7475, 18.429, -6.5607], [3.7425, 11.3904, -4.7259], [-3.7698, 8.4772, -2.8306], [3.7458, 11.3852, -0.956], [3.7946, 8.4419, -10.3404], [11.2837, 11.3853, -8.4445], [9.755, 3.8524, -10.3404], [1.8795, 6.408, -8.4414], [3.7681, 8.4772, -6.5698], [3.7424, 1.4456, -4.6744], [3.7475, 8.4842, -2.8397], [-3.7596, 11.4215, -0.9522], [11.3267, 8.5407, -10.3404], [3.7783, 11.4215, -8.4483], [5.6817, 13.4625, -6.5538], [5.6617, 6.4031, -4.7218], [5.627, 13.4663, -2.8521], [-1.844, 16.3909, -0.9719], [5.4745, 3.5823, -10.3406], [5.6939, 16.3909, -8.4285], [-0.0196, 8.488, -6.5483], [7.52, 11.3694, -4.7331], [-0.0016, 8.4888, -2.8081], [-0.1454, 1.3556, -1.3384], [7.5363, 8.4889, -6.5923], [-0.0179, 11.3693, -4.6673], [7.5183, 8.488, -2.852], [-0.0015, 11.3936, -0.9395], [1.8719, 3.5171, -6.5635], [1.8847, 16.3519, -4.7127], [1.9094, 3.5281, -2.816], [1.8795, 16.3528, -0.959], [5.627, 3.5215, -6.5483], [5.6618, 16.3479, -4.6786], [0.3856, 2.2011, 0.94]]}}}}, "for reference, copper's vacancy, calculated alike": {"migration barrier, eV": {"r²SCAN": 0.81, "PBEsol": 0.82, "RPBE": 0.69}, "activation energy, with its formation, eV": {"r²SCAN": 1.96, "PBEsol": 2.07, "RPBE": 1.68}}, "doubts": ["Some of these results are doubtful; see the notes after them."], "notes_on_the_results": {"doubts": ["The potential's search left paths untried or unsettled that might be lower."]}, "run_times": ["r²SCAN relaxation of the crystal, and its stresses in each functional, in our DFT code (4 atoms): 122 s on 16 vCPUs (AMD EPYC).", "r²SCAN relaxation in our DFT code (96 atoms): 13 s on 16 vCPUs (AMD EPYC).", "r²SCAN single point, with a search for lower electronic states, in our DFT code (96 atoms): 146 s on 16 vCPUs (AMD EPYC).", "PBEsol single point, with a search for lower electronic states, in our DFT code (96 atoms): 56 s on 16 vCPUs (AMD EPYC).", "RPBE single point, with a search for lower electronic states, in our DFT code (96 atoms): 65 s on 16 vCPUs (AMD EPYC).", "r²SCAN vibrations in our DFT code, 8 runs (96 to 97 atoms): 12 to 407 s each on one H200.", "search for forms and paths on a learned potential (97 atoms): 8,791 s on 16 vCPUs (AMD EPYC).", "r²SCAN single points on proposed structures in our DFT code, 4 runs (97 atoms): 11 to 15 s each on one H200.", "r²SCAN relaxation in our DFT code, 17 runs (97 atoms): 8 to 16 s each on one H200.", "r²SCAN climbing-image elastic band in our DFT code, 21 runs (97 atoms): 19 to 31 s each on one H200.", "r²SCAN climbing-image elastic band in our DFT code (97 atoms): 16 s on one H100.", "r²SCAN single point, with a search for lower electronic states, in our DFT code, 12 runs (97 atoms): 15 to 25 s each on one H200.", "PBEsol single point, with a search for lower electronic states, in our DFT code, 12 runs (97 atoms): 11 to 18 s each on one H200.", "RPBE single point, with a search for lower electronic states, in our DFT code, 12 runs (97 atoms): 10 to 21 s each on one H200."]}